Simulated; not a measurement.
{"series": "Pairs of Be on a site of Al with a defect on a site of Al in wurtzite AlN, at the charge 0", "what_changes": "the partner", "about": "These values are gathered from the members' own records, and the series may have further members that aren't given here. A pair of members is compared in the methods that have both. The methods disagree on it if two put it in opposite orders, each by more than any stated margin, and it's otherwise too close to tell if one is within that margin. Signs are counted likewise. A percentage is null where the mean size is within the margin. Agreement between methods doesn't show that they're right.", "quantities": [{"quantity": "the relaxation volume, in Å³", "methods_and_checks": ["Plane-wave PAW DFT, from supercells' stresses, with each method on its own lattice. Against measurements, and as a share of their mean size, HSE06 missed the volumes of 12 dopants in Si, Ge, GaAs and diamond by 20% on average, the pressure shifts of 16 levels in Si, Ge, GaAs and InP by 19%, and the traceless dipoles of 6 defects in Si and diamond by 26%, with every clear sign right. Most of those levels' shifts are largely the band's own. No other host was checked, and so no oxide or nitride."], "members": [{"member": "B on a site of Al", "HSE06": -11.4, "DD-r²SCAN": -11.0, "r²SCAN": -11.3}, {"member": "Ca on a site of Al", "HSE06": 6.2, "DD-r²SCAN": 6.1, "r²SCAN": 6.1}, {"member": "Ge on a site of Al", "HSE06": -4.0, "DD-r²SCAN": -4.0, "r²SCAN": -3.9}, {"member": "Hf on a site of Al", "HSE06": 3.0, "DD-r²SCAN": 3.2, "r²SCAN": 3.0}, {"member": "Li on a site of Al", "HSE06": 0.2, "DD-r²SCAN": 0.6, "r²SCAN": -0.2}, {"member": "Mg on a site of Al", "HSE06": 3.9, "DD-r²SCAN": 4.0, "r²SCAN": 3.4}, {"member": "Si on a site of Al", "HSE06": -7.7, "DD-r²SCAN": -7.5, "r²SCAN": -7.6}, {"member": "Ti on a site of Al", "HSE06": -2.0, "DD-r²SCAN": -1.7, "r²SCAN": -1.8}, {"member": "Y on a site of Al", "HSE06": 6.8, "DD-r²SCAN": 7.2, "r²SCAN": 7.1}, {"member": "Zn on a site of Al", "HSE06": 2.2, "DD-r²SCAN": 2.4, "r²SCAN": 1.1}, {"member": "Zr on a site of Al", "HSE06": 3.4, "DD-r²SCAN": 3.7, "r²SCAN": 3.7}, {"member": "a vacancy of Al", "HSE06": 2.0, "DD-r²SCAN": 1.9, "r²SCAN": 1.5}], "agreement": {"margin": 0.7, "all methods": {"on_each_member's_sign": {"agree": 11, "disagree": 0, "too_close_to_tell": 1}, "on_each_pair's_order": {"agree": 61, "disagree": 0, "too_close_to_tell": 5}}, "DD-r²SCAN against HSE06": {"on_each_member's_sign": {"agree": 11, "disagree": 0, "too_close_to_tell": 1}, "on_each_pair's_order": {"agree": 62, "disagree": 0, "too_close_to_tell": 4}, "mean_difference": 0.192, "mean_absolute_difference_as_percent_of_the_mean_size": 5.1, "mean_absolute_difference_in_changes_between_members_as_percent_of_their_mean_size": 3.4}, "r²SCAN against HSE06": {"on_each_member's_sign": {"agree": 11, "disagree": 0, "too_close_to_tell": 1}, "on_each_pair's_order": {"agree": 61, "disagree": 0, "too_close_to_tell": 5}, "mean_difference": -0.125, "mean_absolute_difference_as_percent_of_the_mean_size": 7.0, "mean_absolute_difference_in_changes_between_members_as_percent_of_their_mean_size": 7.4}}}]}